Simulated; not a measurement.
{"formula": "Ca11AlAs9", "space_group": "Iba2", "property": "Bader charges", "method": {"name": "r²SCAN, with Bader's analysis of the density", "program": "our DFT code", "known_error": "In our tests on over 100 crystals, our DFT code's and VASP's mean charges of an element differed by 0.01 e in the median, and by about 0.3 e at most, in perchlorates, where our DFT code's match a calculation with all the electrons."}, "notes": ["Sites are numbered by element in the order of the structure's list, and are given only where an element's atoms differ by 0.05 e or more.", "A Bader charge is not an oxidation state: in a salt it's usually smaller, and in an alloy it also counts how the atoms share the space.", "Our own script averages the atoms' charges, and gives any maximum of the density on a bond between two like atoms of a non-metal or metalloid to those atoms.", "The remaining notes are on the crystal's structure and ground state.", "The gap in r²SCAN is typically 20 to 30% too narrow, by our tests."], "values": {"mean_charges_e": {"Ca": 1.4, "Al": 1.83, "As": -1.92}, "charges_of_unlike_sites_e": {"As1": -2.05, "As2": -1.45, "As3": -2.06, "As4": -2.06, "As5": -2.03}, "mean_basin_volumes_Å3": {"Ca": 14.6, "Al": 8.7, "As": 38.7}}, "structure": {"cell": {"a": 11.09, "b": 11.91, "c": 15.69}, "sites": [["Ca", "4a", 0, 0, 0], ["Ca", "8c", 0.0789, 0.2767, 0.0235], ["Ca", "8c", 0.0949, 0.2742, 0.3411], ["Ca", "8c", 0.1564, 0.1805, 0.6807], ["Ca", "8c", 0.1812, 0.4482, 0.5554], ["Ca", "8c", 0.1835, 0.4477, 0.8109], ["Al", "4a", 0, 0, 0.2815], ["As", "4b", 0, 0.5, 0.4318], ["As", "8c", 0.0327, 0.3994, 0.1848], ["As", "8c", 0.1298, 0.1145, 0.1815], ["As", "8c", 0.1377, 0.1322, 0.8651], ["As", "8c", 0.1718, 0.1788, 0.5018]], "relaxed_in": "r²SCAN", "starting_structure": "a guess, made by putting other elements into another crystal's structure, and relaxing or resizing it with learned potentials"}, "ground_state": {"method": "r²SCAN", "program": "our DFT code", "energy_above_hull_meV_per_atom": 0, "magnetic_order": "none"}, "run_times": {"this_property": ["Our DFT code, r²SCAN single point with Bader charges (42 atoms, 48 k-points): 69 s on 16 vCPUs (Intel Xeon)."]}}